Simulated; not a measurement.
{"material": "P-3m1 ZrS₂(0001) on P312 SrGeTeO₆(0001)", "family": "junctions of semiconductors and insulators", "design": {"substrate": "SrGeTeO6", "film": "ZrS2", "fit": 1}, "method": "One abrupt interface between two stoichiometric slabs in vacuum, at 0 K, with the film strained to the substrate. Indices are on the axes of each space group's standard setting. Each crystal was relaxed beforehand in r²SCAN+rVV10 in VASP. The learned potential PET-MAD ranked its faces and endings, and with D3 chose the arrangement, and but for magnetic metals and some other magnets set the film's thinning and inner displacements and each slab's far face, which DFT holds as they are. r²SCAN+rVV10 in our DFT code (PAW, 480 eV, dipole correction) relaxed up to 6 Å on each side of the interface, and the same atoms of each slab alone, for up to three pairs of endings. The values are those of the pair with the highest work of separation less the cost of its two cuts, which is the potential's less what the bare slabs gain in DFT. Band edges are those of the unstrained bulk crystals in HSE06, plus any spin–orbit shift from r²SCAN in VASP, lined up by the atoms' potentials in each slab's middle, and followed to the interface along any field there.", "check_against_measurements": {"summary": "The valence offsets were compared with published measurements on 103 pairs, whatever face was measured, and the conduction offsets on 40, many of them derived from measured gaps. They were 0.91 and 0.93 eV off (root mean square). Half of the valence offsets were within 0.38 eV, but 19 missed by over 1 eV, and the worst by 3.9 eV. Sorted afterwards, those with a face that is said to be made neutral by a partly filled plane, or with a warning of a field, did no better than predicting no change, and those with a gap of over 6 eV were about 1.2 eV off. The work and the dipole are unchecked. About a fifth of the library was added after this comparison: most of its magnets, ordered alloys and semimetals, every crystal of over 24 atoms, and those with Pr, Nd or a noble gas.", "properties": {"valence offset": {"bar": "missed, with a mean error in a change of 0.92 eV, against a bar of 0.35 and 1.76 for predicting no change", "least_change_taken_as_resolved": "0.95 eV"}, "conduction offset": {"bar": "missed, with a mean error in a change of 0.70 eV, against a bar of 0.35 and 1.42 for predicting no change", "least_change_taken_as_resolved": "0.95 eV"}}}, "warnings": ["Nothing tests how far the two crystals would react in time, or whether this interface could be grown. Other faces, endings or oxygen contents can give very different values."], "caution": "Some of these results are doubtful; see the notes after them.", "substrate": {"formula": "SrGeTeO6", "space_group": "P312", "lattice_lengths_A": [5.067, 5.067, 5.397], "face": "(0001)", "cells_in_the_ending": 2, "outer_planes_before_relaxing": "Sr, O₆ at 1.6 Å, Ge₂Te₂ at 2.7 Å", "on_the_relaxed_bare_face": "each element's outermost atom lies at a depth of 0.0 Å for Sr, 1.1 Å for O, 2.2 Å for Te and 2.2 Å for Ge", "hse06_gap_eV": 5.25, "r2scan_rvv10_gap_without_spin_orbit_coupling_eV": 4.07, "spin_orbit_coupling_included": true, "bare_ionisation_energy_eV": 5.62, "bare_electron_affinity_eV": 0.37}, "film": {"formula": "ZrS2", "space_group": "P-3m1", "lattice_lengths_A": [3.678, 3.678, 5.856], "face": "(0001)", "cells_in_the_ending": 1, "outer_planes_before_relaxing": "S, Zr at 1.4 Å, S at 2.9 Å", "on_the_relaxed_bare_face": "each element's outermost atom lies at a depth of 0.0 Å for S and 1.4 Å for Zr", "note": "The lattice lengths are the unstrained crystal's, and the bare levels the strained film's.", "hse06_gap_eV": 1.67, "r2scan_rvv10_gap_without_spin_orbit_coupling_eV": 1.17, "spin_orbit_coupling_included": true, "bare_ionisation_energy_eV": 6.98, "bare_electron_affinity_eV": 5.31}, "fit": "7 cells of ZrS₂(0001) on 4 of SrGeTeO₆(0001), with [1-540] along [11-20], in 88.9 Å² and 228 atoms; the film is strained by +4.2% and +4.2% in the plane and −2.3% along its normal", "values": {"valence_offset_eV": -0.56, "conduction_offset_eV": -4.14, "work_of_separation_J_per_m2": 0.31, "shortest_distance_across_A": 3.06, "interface_dipole_eV": 0.79, "alignment": "staggered (type II), with the lower conduction edge in ZrS₂ and the higher valence edge in SrGeTeO₆"}, "standard_errors": {}, "definitions": {"valence_offset_eV": "The film's valence edge less the substrate's.", "conduction_offset_eV": "The film's conduction edge less the substrate's.", "work_of_separation_J_per_m2": "The energy to part the interface into two relaxed slabs, with the film still strained.", "shortest_distance_across_A": "The shortest distance between an atom of the substrate and one of the film.", "interface_dipole_eV": "How far joining raises the film's levels against the substrate's, from where a common vacuum level puts them."}, "search": ["the learned potential PET-MAD, with D3's dispersion, relaxed 32 placings, and has a work of separation of 0.56 J/m² for this one", "SrGeTeO₆(0001) is made neutral by a partly filled outer plane, and ends, before relaxing and in 2 cells of its face, in Sr, O₆ at 1.6 Å, Ge₂Te₂ at 2.7 Å", "ZrS₂ ends, before relaxing and in one cell of its face, in S, Zr at 1.4 Å, S at 2.9 Å"], "other_endings": [], "bonding": "shortest distance across 3.06 Å (S–Sr, the film's atom first); contacts within 1.17 times their covalent radii and 0.7 Å of both atoms' shortest: S–Sr 4.5 per nm² at 3.06–3.38 Å", "structure": {"cell_A": [[-10.134, 0.0, 0.0], [5.067, -8.777, 0.0], [0.0, 0.0, 57.6]], "symbols": "Sr O O O O O O Ge Te Ge Te O O O O O O Sr Sr O O O O O O Ge Te Ge Te O O O O O O Sr Sr O O O O O O Ge Te Ge Te O O O O O O Sr Sr O O O O O O Ge Te Ge Te O O O O O O Sr Sr O O O O O O Ge Te Ge Te O O O O O O Sr Sr O O O O O O Ge Te Ge Te O O O O O O Sr Sr O O O O O O Ge Te Ge Te O O O O O O Sr Sr O O O O O O Ge Te Ge Te O O O O O O Sr S Zr S S Zr S S Zr S S Zr S S Zr S S Zr S S Zr S S Zr S S Zr S S Zr S S Zr S S Zr S S Zr S S Zr S S Zr S S Zr S S Zr S S Zr S S Zr S S Zr S S Zr S S Zr S S Zr S S Zr S S Zr S S Zr S S Zr S S Zr S", "substrate_atoms": 144, "positions_from_the_learned_potential_A": [[-7.54, -4.41, 7.22], [-1.53, -6.02, 8.42], [0.65, -4.41, 8.45], [-1.53, -2.66, 8.38], [-6.58, -6.14, 8.37], [-4.59, -4.42, 8.34], [-4.14, -7.07, 8.41], [-2.54, -1.5, 9.47], [-0.03, -2.95, 9.53], [-5.05, -5.81, 9.51], [-2.5, -7.29, 9.45], [-0.98, -1.65, 10.59], [-0.6, -4.44, 10.59], [-3.45, -2.76, 10.57], [-3.5, -6.03, 10.55], [-5.7, -4.38, 10.56], [-6.01, -7.08, 10.57], [-7.6, -4.38, 12.21], [-2.53, -4.4, 12.2], [-1.56, -6.05, 13.83], [0.6, -4.4, 13.83], [-1.58, -2.71, 13.83], [-6.63, -6.05, 13.83], [-4.46, -4.4, 13.83], [-4.11, -7.1, 13.83], [-2.53, -1.46, 14.9], [0.0, -2.93, 14.9], [-5.07, -5.85, 14.9], [-2.53, -7.31, 14.9], [-0.98, -1.66, 15.98], [-0.6, -4.4, 15.98], [-3.49, -2.71, 15.98], [-3.51, -6.05, 15.98], [-5.67, -4.4, 15.98], [-6.02, -7.1, 15.98], [2.53, -4.39, 17.6], [-2.53, -4.39, 17.6], [-1.56, -6.05, 19.23], [0.6, -4.4, 19.23], [-1.58, -2.71, 19.23], [-6.63, -6.05, 19.23], [-4.46, -4.4, 19.23], [-4.11, -7.1, 19.23], [-2.53, -1.46, 20.3], [0.0, -2.93, 20.3], [-5.07, -5.85, 20.3], [-2.53, -7.31, 20.3], [-0.98, -1.66, 21.38], [-0.6, -4.4, 21.38], [-3.49, -2.71, 21.38], [-3.51, -6.05, 21.38], [-5.67, -4.4, 21.38], [-6.02, -7.1, 21.38], [2.5, -4.38, 23.05], [-2.52, -4.4, 23.05], [-1.55, -6.08, 24.62], [0.58, -4.41, 24.64], [-1.58, -2.71, 24.61], [-6.64, -5.99, 24.62], [-4.44, -4.41, 24.61], [-4.14, -7.09, 24.6], [-2.5, -1.44, 25.68], [0.0, -2.92, 25.76], [-5.09, -5.85, 25.73], [-2.56, -7.36, 25.68], [-1.03, -1.7, 26.81], [-0.68, -4.43, 26.77], [-3.51, -2.63, 26.8], [-3.49, -6.04, 26.74], [-5.57, -4.39, 26.83], [-5.99, -7.1, 26.76], [-2.66, -4.36, 28.11], [-10.08, -0.02, 7.22], [-4.07, -1.63, 8.42], [-1.89, -0.03, 8.45], [1.0, -7.05, 8.38], [-9.12, -1.75, 8.37], [-7.13, -0.03, 8.34], [-6.67, -2.68, 8.41], [-0.01, -5.89, 9.47], [2.51, -7.33, 9.53], [-7.58, -1.42, 9.51], [-5.03, -2.91, 9.45], [1.56, -6.03, 10.59], [-3.13, -0.05, 10.59], [-0.92, -7.15, 10.57], [-6.03, -1.64, 10.55], [-3.17, -8.77, 10.56], [-8.54, -2.69, 10.57], [-5.07, -8.77, 12.21], [-5.07, -0.01, 12.2], [-4.09, -1.66, 13.83], [-1.93, -0.01, 13.83], [0.95, -7.1, 13.83], [-9.16, -1.66, 13.83], [-7.0, -0.01, 13.83], [-6.65, -2.71, 13.83], [0.0, -5.85, 14.9], [2.53, -7.31, 14.9], [-7.6, -1.46, 14.9], [-5.07, -2.93, 14.9], [1.56, -6.05, 15.98], [-3.14, -0.01, 15.98], [-0.95, -7.1, 15.98], [-6.04, -1.66, 15.98], [-8.21, -0.01, 15.98], [-8.55, -2.71, 15.98], [0.0, 0.0, 17.6], [-5.07, 0.0, 17.6], [-4.09, -1.66, 19.23], [-1.93, -0.01, 19.23], [0.95, -7.1, 19.23], [-9.16, -1.66, 19.23], [-7.0, -0.01, 19.23], [-6.65, -2.71, 19.23], [0.0, -5.85, 20.3], [2.53, -7.31, 20.3], [-7.6, -1.46, 20.3], [-5.07, -2.93, 20.3], [1.56, -6.05, 21.38], [-3.14, -0.01, 21.38], [-0.95, -7.1, 21.38], [-6.04, -1.66, 21.38], [-8.21, -0.01, 21.38], [-8.55, -2.71, 21.38], [-0.0, -0.01, 23.05], [0.01, -8.77, 23.04], [-4.08, -1.66, 24.61], [3.14, -8.76, 24.61], [0.95, -7.1, 24.62], [-9.17, -1.66, 24.61], [-7.0, -0.05, 24.59], [-6.67, -2.72, 24.62], [0.0, -5.86, 25.71], [2.55, -7.27, 25.74], [-7.64, -1.48, 25.74], [-5.08, -2.93, 25.69], [1.48, -6.11, 26.83], [-3.14, -0.03, 26.75], [-0.98, -7.09, 26.79], [-6.03, -1.62, 26.75], [-8.19, -0.03, 26.79], [-8.53, -2.75, 26.77], [0.05, -8.75, 28.1], [-2.35, -0.69, 50.38], [-4.53, -0.28, 49.02], [1.99, -7.38, 47.65], [-2.36, -0.7, 44.7], [-4.53, -0.28, 43.33], [1.99, -7.39, 41.95], [-2.36, -0.7, 38.98], [-4.53, -0.28, 37.61], [1.99, -7.39, 36.23], [-2.3, -0.69, 33.28], [-4.52, -0.29, 32.08], [1.93, -7.45, 30.52], [0.54, -3.2, 50.38], [-1.63, -2.79, 49.02], [-0.18, -1.12, 47.65], [0.54, -3.21, 44.7], [-1.63, -2.79, 43.33], [-0.18, -1.12, 41.95], [0.54, -3.21, 38.98], [-1.63, -2.79, 37.61], [-0.18, -1.12, 36.23], [0.55, -3.24, 33.26], [-1.6, -2.78, 31.96], [-0.19, -1.17, 30.49], [-3.8, -8.22, 50.38], [4.16, -7.81, 49.02], [-4.53, -6.13, 47.65], [-3.81, -8.22, 44.7], [4.16, -7.81, 43.33], [-4.53, -6.14, 41.95], [-3.81, -8.22, 38.98], [4.16, -7.81, 37.61], [-4.53, -6.14, 36.23], [-3.85, -8.25, 33.25], [4.19, -7.84, 31.79], [-4.47, -6.13, 30.49], [-6.7, -5.71, 50.38], [1.26, -5.3, 49.02], [-7.42, -3.62, 47.65], [-6.7, -5.72, 44.7], [1.26, -5.3, 43.33], [-7.42, -3.63, 41.95], [-6.7, -5.72, 38.98], [1.26, -5.3, 37.61], [-7.42, -3.63, 36.23], [-6.69, -5.76, 33.21], [1.31, -5.31, 31.87], [-7.42, -3.64, 30.49], [-5.97, -1.95, 50.38], [-8.15, -1.54, 49.02], [-1.63, -8.64, 47.65], [-5.98, -1.95, 44.7], [-8.15, -1.54, 43.33], [-1.63, -8.64, 41.95], [-5.98, -1.95, 38.98], [-8.15, -1.54, 37.61], [-1.63, -8.64, 36.23], [-5.99, -2.0, 33.28], [-8.17, -1.59, 31.88], [-1.62, -8.64, 30.62], [-0.18, -6.96, 50.38], [-2.36, -6.55, 49.02], [-0.91, -4.88, 47.65], [-0.19, -6.97, 44.7], [-2.36, -6.55, 43.33], [-0.91, -4.88, 41.95], [-0.19, -6.97, 38.98], [-2.36, -6.55, 37.61], [-0.91, -4.88, 36.23], [-0.16, -6.95, 33.31], [-2.38, -6.56, 32.02], [-0.92, -4.91, 30.56], [-3.08, -4.46, 50.38], [-5.25, -4.05, 49.02], [-3.8, -2.37, 47.65], [-3.08, -4.46, 44.7], [-5.25, -4.04, 43.33], [-3.8, -2.37, 41.95], [-3.08, -4.46, 38.98], [-5.25, -4.04, 37.61], [-3.8, -2.37, 36.23], [-3.1, -4.45, 33.28], [-5.28, -4.07, 31.89], [-3.8, -2.35, 30.53]], "relaxed_positions_A": [[-7.54, -4.41, 7.22], [-1.53, -6.02, 8.42], [0.65, -4.41, 8.45], [-1.53, -2.66, 8.38], [-6.58, -6.14, 8.37], [-4.59, -4.42, 8.34], [-4.14, -7.07, 8.41], [-2.54, -1.5, 9.47], [-0.03, -2.95, 9.53], [-5.05, -5.81, 9.51], [-2.5, -7.29, 9.45], [-0.98, -1.65, 10.59], [-0.6, -4.44, 10.59], [-3.45, -2.76, 10.57], [-3.5, -6.03, 10.55], [-5.7, -4.38, 10.56], [-6.01, -7.08, 10.57], [-7.6, -4.38, 12.21], [-2.53, -4.4, 12.2], [-1.56, -6.05, 13.83], [0.6, -4.4, 13.83], [-1.58, -2.71, 13.83], [-6.63, -6.05, 13.83], [-4.46, -4.4, 13.83], [-4.11, -7.1, 13.83], [-2.53, -1.46, 14.9], [0.0, -2.93, 14.9], [-5.07, -5.85, 14.9], [-2.53, -7.31, 14.9], [-0.98, -1.66, 15.98], [-0.6, -4.4, 15.98], [-3.49, -2.71, 15.98], [-3.51, -6.05, 15.98], [-5.67, -4.4, 15.98], [-6.02, -7.1, 15.98], [2.53, -4.39, 17.6], [-2.53, -4.39, 17.6], [-1.56, -6.05, 19.23], [0.6, -4.4, 19.23], [-1.58, -2.71, 19.23], [-6.63, -6.05, 19.23], [-4.46, -4.4, 19.23], [-4.11, -7.1, 19.23], [-2.53, -1.46, 20.3], [0.0, -2.93, 20.3], [-5.07, -5.85, 20.3], [-2.53, -7.31, 20.3], [-0.98, -1.66, 21.38], [-0.6, -4.4, 21.38], [-3.49, -2.71, 21.38], [-3.51, -6.05, 21.38], [-5.67, -4.4, 21.38], [-6.02, -7.1, 21.38], [2.51, -4.38, 23.01], [-2.52, -4.4, 23.01], [-1.55, -6.09, 24.64], [0.6, -4.41, 24.66], [-1.59, -2.73, 24.65], [-6.64, -5.98, 24.65], [-4.43, -4.4, 24.64], [-4.14, -7.09, 24.62], [-2.49, -1.44, 25.69], [0.01, -2.92, 25.76], [-5.08, -5.84, 25.74], [-2.56, -7.36, 25.68], [-1.04, -1.74, 26.85], [-0.64, -4.44, 26.79], [-3.54, -2.59, 26.83], [-3.5, -6.07, 26.77], [-5.54, -4.39, 26.85], [-5.99, -7.08, 26.79], [-2.64, -4.34, 28.01], [-10.08, -0.02, 7.22], [-4.07, -1.63, 8.42], [-1.89, -0.03, 8.45], [1.0, -7.05, 8.38], [-9.12, -1.75, 8.37], [-7.13, -0.03, 8.34], [-6.67, -2.68, 8.41], [-0.01, -5.89, 9.47], [2.51, -7.33, 9.53], [-7.58, -1.42, 9.51], [-5.03, -2.91, 9.45], [1.56, -6.03, 10.59], [-3.13, -0.05, 10.59], [-0.92, -7.15, 10.57], [-6.03, -1.64, 10.55], [-3.17, -8.77, 10.56], [-8.54, -2.69, 10.57], [-5.07, -8.77, 12.21], [-5.07, -0.01, 12.2], [-4.09, -1.66, 13.83], [-1.93, -0.01, 13.83], [0.95, -7.1, 13.83], [-9.16, -1.66, 13.83], [-7.0, -0.01, 13.83], [-6.65, -2.71, 13.83], [0.0, -5.85, 14.9], [2.53, -7.31, 14.9], [-7.6, -1.46, 14.9], [-5.07, -2.93, 14.9], [1.56, -6.05, 15.98], [-3.14, -0.01, 15.98], [-0.95, -7.1, 15.98], [-6.04, -1.66, 15.98], [-8.21, -0.01, 15.98], [-8.55, -2.71, 15.98], [0.0, 0.0, 17.6], [-5.07, 0.0, 17.6], [-4.09, -1.66, 19.23], [-1.93, -0.01, 19.23], [0.95, -7.1, 19.23], [-9.16, -1.66, 19.23], [-7.0, -0.01, 19.23], [-6.65, -2.71, 19.23], [0.0, -5.85, 20.3], [2.53, -7.31, 20.3], [-7.6, -1.46, 20.3], [-5.07, -2.93, 20.3], [1.56, -6.05, 21.38], [-3.14, -0.01, 21.38], [-0.95, -7.1, 21.38], [-6.04, -1.66, 21.38], [-8.21, -0.01, 21.38], [-8.55, -2.71, 21.38], [0.0, -0.01, 23.01], [0.01, -8.77, 23.0], [-4.09, -1.66, 24.64], [3.16, -8.77, 24.64], [0.96, -7.11, 24.65], [-9.18, -1.66, 24.65], [-7.0, -0.05, 24.62], [-6.67, -2.73, 24.64], [0.02, -5.86, 25.71], [2.57, -7.27, 25.74], [-7.65, -1.48, 25.75], [-5.09, -2.93, 25.69], [1.49, -6.14, 26.86], [-3.08, -0.02, 26.78], [-1.0, -7.07, 26.81], [-6.06, -1.66, 26.77], [-8.16, -0.02, 26.81], [-8.54, -2.74, 26.8], [0.05, -8.76, 28.0], [-2.35, -0.7, 50.37], [-4.53, -0.29, 49.0], [1.99, -7.39, 47.63], [-2.36, -0.71, 44.68], [-4.53, -0.29, 43.31], [1.99, -7.39, 41.94], [-2.36, -0.71, 38.96], [-4.53, -0.29, 37.59], [1.99, -7.39, 36.22], [-2.3, -0.68, 33.22], [-4.52, -0.29, 32.02], [1.93, -7.45, 30.46], [0.54, -3.21, 50.37], [-1.63, -2.8, 49.0], [-0.18, -1.12, 47.63], [0.54, -3.21, 44.68], [-1.63, -2.8, 43.31], [-0.18, -1.13, 41.94], [0.54, -3.21, 38.96], [-1.63, -2.8, 37.59], [-0.18, -1.13, 36.22], [0.56, -3.23, 33.2], [-1.61, -2.78, 31.89], [-0.2, -1.17, 30.42], [-3.8, -8.22, 50.37], [4.16, -7.81, 49.0], [-4.53, -6.14, 47.63], [-3.81, -8.23, 44.68], [4.16, -7.81, 43.31], [-4.53, -6.14, 41.94], [-3.81, -8.23, 38.96], [4.16, -7.81, 37.59], [-4.53, -6.14, 36.22], [-3.85, -8.26, 33.18], [4.18, -7.83, 31.69], [-4.46, -6.12, 30.44], [-6.7, -5.71, 50.37], [1.26, -5.3, 49.0], [-7.42, -3.63, 47.63], [-6.7, -5.72, 44.68], [1.26, -5.3, 43.31], [-7.42, -3.63, 41.94], [-6.7, -5.72, 38.96], [1.26, -5.3, 37.59], [-7.42, -3.63, 36.22], [-6.69, -5.76, 33.15], [1.32, -5.3, 31.78], [-7.41, -3.64, 30.42], [-5.97, -1.95, 50.37], [-8.15, -1.54, 49.0], [-1.63, -8.64, 47.63], [-5.98, -1.96, 44.68], [-8.15, -1.54, 43.31], [-1.63, -8.65, 41.94], [-5.98, -1.96, 38.96], [-8.15, -1.54, 37.59], [-1.63, -8.65, 36.22], [-6.0, -2.0, 33.22], [-8.18, -1.57, 31.77], [-1.61, -8.63, 30.56], [-0.18, -6.97, 50.37], [-2.36, -6.56, 49.0], [-0.91, -4.88, 47.63], [-0.19, -6.97, 44.68], [-2.36, -6.56, 43.31], [-0.91, -4.89, 41.94], [-0.19, -6.97, 38.96], [-2.36, -6.56, 37.59], [-0.91, -4.89, 36.22], [-0.16, -6.94, 33.26], [-2.38, -6.56, 31.96], [-0.92, -4.91, 30.52], [-3.08, -4.46, 50.37], [-5.25, -4.05, 49.0], [-3.8, -2.37, 47.63], [-3.08, -4.47, 44.68], [-5.25, -4.05, 43.31], [-3.8, -2.38, 41.94], [-3.08, -4.47, 38.96], [-5.25, -4.05, 37.59], [-3.8, -2.38, 36.22], [-3.1, -4.44, 33.24], [-5.28, -4.06, 31.81], [-3.8, -2.35, 30.49]], "largest_force_eV_per_A": 0.032}, "notes_on_the_results": {"warnings": ["SrGeTeO₆'s bare levels, and so the dipole, are those of its partly filled plane, and may be far from a real surface's. So may the line-up, where the crystals hardly bond.", "In the slab of ZrS₂, the elements' potentials have shifted from the bulk's by amounts that differ by 0.39 eV, and their mean places its edges."]}, "run_times": ["structure search with the learned potential PET-MAD and D3 (228 atoms): 575 s on 16 vCPUs (AMD EPYC).", "r²SCAN+rVV10 potentials and edges of a bulk crystal in our DFT code, 2 runs (3 to 9 atoms): 5 to 11 s each on 16 vCPUs (AMD EPYC, Intel Xeon).", "HSE06 band edges of a bulk crystal in our DFT code, 2 runs (3 to 9 atoms): 8 to 10 s each on 16 vCPUs (AMD EPYC).", "r²SCAN+rVV10 relaxation of a slab in our DFT code, 3 runs (84 to 228 atoms): 20 to 796 s each on 16 vCPUs (AMD EPYC, Intel Xeon).", "r²SCAN+rVV10 single point of a slab in our DFT code (228 atoms): 789 s on 60 vCPUs (AMD EPYC).", "r²SCAN+rVV10 single point of a slab in our DFT code, 2 runs (84 to 144 atoms): 23 to 176 s each on 16 vCPUs (AMD EPYC)."]}